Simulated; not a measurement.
{"material": "P-6m2 WN(0001) on R-3m Ba₃As₂O₈(0001)", "family": "metals on semiconductors and insulators", "design": {"substrate": "Ba3As2O8", "film": "WN", "fit": 1}, "method": "One abrupt interface between two stoichiometric slabs in vacuum, at 0 K, with the film strained to the substrate. Indices are on the axes of each space group's standard setting. Each crystal was relaxed beforehand in r²SCAN+rVV10 in VASP. The learned potential PET-MAD ranked its faces and endings, and with D3 chose the arrangement, and but for magnetic metals and some other magnets set the film's thinning and inner displacements and each slab's far face, which DFT holds as they are. r²SCAN+rVV10 in our DFT code (PAW, 480 eV, dipole correction) relaxed up to 6 Å on each side of the interface, and the same atoms of each slab alone, for up to three pairs of endings. The values are those of the pair with the highest work of separation less the cost of its two cuts, which is the potential's less what the bare slabs gain in DFT. Band edges are those of the unstrained bulk crystals in HSE06, plus any spin–orbit shift from r²SCAN in VASP, lined up by the atoms' potentials in each slab's middle, and followed to the interface along any field there.", "check_against_measurements": {"summary": "The barriers were compared with published measurements on 249 pairs, whatever face was measured and with a pair's two barriers related by its measured gap, and were 0.45 eV off for electrons and 0.53 for holes (root mean square), with the largest misses on wide gaps. Their differences between two substrates under one metal beat predicting none, though for electrons only narrowly without the gaps of over 5 eV, but those between two metals on one substrate didn't: they were 0.44 eV off against 0.38, though 70% of those measured at 0.2 eV or more had the right sign. The works were compared with those of 62 pairs, mostly from liquid drops on ceramics or glass and then raised by 28% (the median by which the solid metals' calculated surface energies exceed their liquids' measured surface tensions), and were 0.76 J/m² too high on average, most of all on nitrides, SiC and diamond, and their differences were worse than predicting none (1.04 against 0.54 J/m²). The dipole is unchecked. Where two metals' barriers were calculated to differ by 0.65 eV or more, the measured difference was typically a third of that, so a ranking of metals is the calculation's, and may not hold in real contacts. The 25 electron barriers that were calculated at 0.6 eV or less, with 1.5 eV or more for holes, were 0.5 eV too low on average. About a fifth of the library was added after this comparison: most of its magnets, ordered alloys and semimetals, every crystal of over 24 atoms, and those with Pr, Nd or a noble gas. Eleven electron barriers with those metals, seven of them Cr's, were then 0.77 eV off, or 0.43 without Cr on BN, which was 2.2 eV too low. Three more were stopped unfinished.", "properties": {"electron barrier": {"bar": "missed, with an error in a change of substrate of 0.63 eV, against a bar of 0.40 and 1.31 for predicting no change", "least_change_taken_as_resolved": "0.65 eV"}, "hole barrier": {"bar": "missed, with an error in a change of substrate of 0.80 eV, against a bar of 0.40 and 1.71 for predicting no change", "least_change_taken_as_resolved": "0.8 eV"}}, "failed": {"a barrier's change between two metals on one substrate": "an error of 0.44 eV, against a bar of 0.40 and 0.38 for predicting no change", "work of separation": "an error in a change of 1.04 J/m², against a bar of 0.45 and 0.54 for predicting no change"}}, "known_limit": "Against measurements of liquid metals on crystals with a gap, this method's works of separation did worse than predicting no change. They are those of ideal, clean faces, and can be many times the measured ones, above all on diamond, SiC and nitrides. Our DFT code often warns that a k-mesh, which is shifted off Γ, lacks the crystal's symmetry. For 107 bulk crystals with that warning, the HSE06 gaps were within 0.1 eV of VASP's. Its effect on the slabs is untested.", "warnings": ["Nothing tests how far the two crystals would react in time, or whether this interface could be grown. Other faces, endings or oxygen contents can give very different values."], "caution": "Some of these results are doubtful; see the notes after them.", "substrate": {"formula": "Ba3As2O8", "space_group": "R-3m", "lattice_lengths_A": [5.752, 5.752, 21.204], "face": "(0001)", "cells_in_the_ending": 1, "outer_planes_before_relaxing": "Ba, O₃ at 0.6 Å, As at 1.1 Å, BaO₂ at 2.7 Å", "on_the_relaxed_bare_face": "each element's outermost atom lies at a depth of 0.0 Å for Ba, 0.4 Å for O and 1.0 Å for As", "hse06_gap_eV": 6.27, "r2scan_rvv10_gap_without_spin_orbit_coupling_eV": 5.1, "spin_orbit_coupling_included": true, "bare_ionisation_energy_eV": 5.75, "bare_electron_affinity_eV": -0.51}, "film": {"formula": "WN", "space_group": "P-6m2", "lattice_lengths_A": [2.845, 2.845, 2.888], "face": "(0001)", "cells_in_the_ending": 1, "outer_planes_before_relaxing": "W, N at 1.4 Å, W at 2.9 Å", "on_the_relaxed_bare_face": "each element's outermost atom lies at a depth of 0.0 Å for W and 1.4 Å for N", "note": "The lattice lengths are the unstrained crystal's, and the bare levels the strained film's.", "bare_work_function_eV": 5.23}, "fit": "4 cells of WN(0001) on 1 of Ba₃As₂O₈(0001), with [2-1-10] along [1-210], in 28.7 Å² and 71 atoms; the film is strained by +1.1% and +1.1% in the plane and −0.7% along its normal", "values": {"electron_barrier_eV": 0.25, "hole_barrier_eV": 6.02, "work_of_separation_J_per_m2": 0.85, "shortest_distance_across_A": 2.25, "interface_dipole_eV": 5.49}, "standard_errors": {"electron_barrier_eV": 0.1, "hole_barrier_eV": 0.1, "interface_dipole_eV": 0.1}, "definitions": {"electron_barrier_eV": "The substrate's conduction edge less the Fermi level.", "hole_barrier_eV": "The Fermi level less the substrate's valence edge.", "work_of_separation_J_per_m2": "The energy to part the interface into two relaxed slabs, with the film still strained.", "shortest_distance_across_A": "The shortest distance between an atom of the substrate and one of the film.", "interface_dipole_eV": "How far joining raises the film's levels against the substrate's, from where a common vacuum level puts them.", "standard_errors": "Rough allowances for tied endings, a field in a slab, charge in r²SCAN's bands or a semimetal's gap on the k-mesh. They aren't statistical, and leave out the method's own error."}, "search": ["the learned potential PET-MAD, with D3's dispersion, relaxed 32 placings of 2 pairs of endings, and has a work of separation of 0.40 J/m² for this one", "Ba₃As₂O₈ ends, before relaxing and in one cell of its face, in Ba, O₃ at 0.6 Å, As at 1.1 Å, BaO₂ at 2.7 Å", "WN ends, before relaxing and in one cell of its face, in W, N at 1.4 Å, W at 2.9 Å"], "other_endings": ["in the same DFT with WN ending in N, W at 1.4 Å, N at 2.9 Å, which ranks 0.26 J/m² behind: electron barrier 5.36 eV, hole barrier 0.91 eV, dipole +2.20 eV and work of separation 0.58 J/m², with a bare work function of 7.05 eV for WN and N–Ba nearest across (its joined cell's furthest atom, of N, moved 0.31 Å)"], "bonding": "shortest distance across 2.25 Å (W–O, the film's atom first); contacts within 1.17 times their covalent radii and 0.7 Å of both atoms' shortest: W–O 10.5 per nm² at 2.25–2.44 Å, W–Ba 3.5 per nm² at 2.78 Å", "structure": {"cell_A": [[5.752, 0.0, 0.0], [-2.876, 4.981, 0.0], [0.0, 0.0, 46.08]], "symbols": "Ba O O O As O Ba O As O O O Ba Ba O O O As O Ba O As O O O Ba Ba O O O As O Ba O As O O O Ba N W N W N W N W N W N W N W N W N W N W N W N W N W N W N W N W", "substrate_atoms": 39, "positions_from_the_learned_potential_A": [[-2.87, 4.98, 6.9], [4.26, 2.44, 7.34], [1.51, 2.47, 7.34], [2.86, 0.08, 7.33], [2.88, 1.66, 7.93], [2.88, 4.98, 9.36], [0.0, 3.33, 9.42], [2.88, 1.65, 9.63], [-2.88, 4.98, 11.05], [1.49, 4.18, 11.61], [-1.49, 4.18, 11.61], [-0.0, 1.6, 11.61], [2.88, 1.66, 12.18], [-0.0, 3.32, 13.82], [1.39, 0.8, 14.39], [4.36, 0.8, 14.39], [2.88, 3.38, 14.39], [-0.0, 0.0, 14.97], [0.0, 3.32, 16.4], [2.88, 1.66, 16.53], [2.88, 4.98, 16.66], [-0.0, 3.32, 18.1], [-1.39, 2.52, 18.67], [1.39, 2.52, 18.67], [0.0, 4.92, 18.67], [-0.0, 0.0, 19.24], [2.88, 1.66, 20.89], [1.38, 4.12, 21.44], [-1.38, 4.12, 21.45], [-0.0, 1.72, 21.44], [0.0, 3.32, 22.01], [2.89, 1.65, 23.43], [5.74, 0.01, 23.65], [0.01, 3.31, 23.7], [2.88, 1.66, 25.12], [1.5, 0.87, 25.7], [4.25, 0.87, 25.72], [2.88, 3.25, 25.7], [0.0, 3.32, 26.22], [-0.0, 1.68, 39.18], [4.31, 0.84, 38.06], [-0.0, 1.67, 36.52], [4.31, 0.84, 35.16], [-0.0, 1.67, 33.75], [4.32, 0.84, 32.3], [0.0, 1.65, 30.97], [4.33, 0.84, 29.51], [1.43, 4.17, 39.18], [-0.0, 3.33, 38.06], [1.43, 4.16, 36.52], [-0.0, 3.33, 35.16], [1.43, 4.16, 33.75], [0.01, 3.33, 32.28], [1.46, 4.17, 30.97], [0.01, 3.33, 29.56], [2.87, 1.68, 39.18], [1.43, 0.84, 38.06], [2.87, 1.67, 36.52], [1.43, 0.84, 35.16], [2.87, 1.67, 33.75], [1.44, 0.84, 32.3], [2.88, 1.67, 30.97], [1.44, 0.84, 29.52], [-1.44, 4.17, 39.18], [2.87, 3.33, 38.06], [-1.44, 4.16, 36.52], [2.87, 3.33, 35.16], [-1.44, 4.16, 33.75], [2.88, 3.33, 32.3], [-1.45, 4.17, 30.97], [2.88, 3.34, 29.51]], "relaxed_positions_A": [[-2.87, 4.98, 6.9], [4.26, 2.44, 7.34], [1.51, 2.47, 7.34], [2.86, 0.08, 7.33], [2.88, 1.66, 7.93], [2.88, 4.98, 9.36], [0.0, 3.33, 9.42], [2.88, 1.65, 9.63], [-2.88, 4.98, 11.05], [1.49, 4.18, 11.61], [-1.49, 4.18, 11.61], [0.0, 1.6, 11.61], [2.88, 1.66, 12.18], [0.0, 3.32, 13.82], [1.39, 0.8, 14.39], [4.36, 0.8, 14.39], [2.88, 3.38, 14.39], [0.0, 0.0, 14.97], [0.0, 3.32, 16.4], [2.88, 1.66, 16.53], [2.88, 4.98, 16.66], [0.0, 3.32, 18.1], [-1.39, 2.52, 18.67], [1.39, 2.52, 18.67], [0.0, 4.92, 18.67], [0.0, 0.0, 19.24], [2.88, 1.66, 20.89], [1.38, 4.16, 21.37], [-1.39, 4.13, 21.63], [-0.04, 1.71, 21.31], [0.05, 3.28, 21.95], [3.06, 1.49, 23.87], [5.63, 0.13, 23.78], [0.35, 3.03, 23.58], [2.88, 1.69, 25.56], [1.45, 0.92, 26.11], [4.26, 0.92, 26.22], [2.85, 3.33, 26.04], [-0.05, 3.41, 25.99], [-0.02, 1.75, 38.23], [4.3, 0.91, 37.12], [-0.02, 1.74, 35.57], [4.3, 0.91, 34.22], [-0.02, 1.75, 32.82], [4.27, 0.91, 31.37], [-0.03, 1.64, 29.97], [4.29, 0.9, 28.47], [1.42, 4.24, 38.23], [-0.02, 3.41, 37.12], [1.42, 4.23, 35.57], [-0.02, 3.4, 34.22], [1.41, 4.22, 32.82], [-0.03, 3.39, 31.33], [1.49, 4.27, 29.97], [-0.03, 3.39, 28.77], [2.86, 1.75, 38.23], [1.42, 0.91, 37.12], [2.86, 1.74, 35.57], [1.42, 0.91, 34.22], [2.86, 1.73, 32.78], [1.42, 0.9, 31.37], [2.85, 1.73, 29.92], [1.4, 0.9, 28.48], [-1.46, 4.24, 38.23], [2.86, 3.41, 37.12], [-1.46, 4.23, 35.57], [2.86, 3.4, 34.22], [-1.44, 4.21, 32.8], [2.85, 3.38, 31.37], [-1.55, 4.27, 29.96], [2.84, 3.4, 28.48]], "largest_force_eV_per_A": 0.064}, "notes_on_the_results": {"warnings": ["The slab of Ba₃As₂O₈ carries a field, by which its levels are put 0.66 eV lower at the interface than in its middle. The values are less sure for that."]}, "run_times": ["structure search with the learned potential PET-MAD and D3 (71 atoms): 218 s on 16 vCPUs (AMD EPYC).", "r²SCAN+rVV10 potentials and edges of a bulk crystal in our DFT code (13 atoms): 8 s on 16 vCPUs (AMD EPYC).", "HSE06 band edges of a bulk crystal in our DFT code (13 atoms): 15 s on 16 vCPUs (AMD EPYC).", "r²SCAN+rVV10 relaxation of a slab in our DFT code, 4 runs (32 to 71 atoms): 32 to 186 s each on 16 vCPUs (AMD EPYC).", "r²SCAN+rVV10 single point of a slab in our DFT code, 4 runs (32 to 71 atoms): 41 to 342 s each on 16 vCPUs (AMD EPYC).", "r²SCAN+rVV10 relaxation of a slab in our DFT code (71 atoms): 1,627 s on 16 vCPUs (AMD EPYC).", "r²SCAN+rVV10 single point of a slab in our DFT code (71 atoms): 599 s on 16 vCPUs (AMD EPYC)."]}